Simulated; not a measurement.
{"formula": "Ta4VS8", "space_group": "P6_3/mmc", "property": "orbital make-up of the electronic states", "method": {"name": "r²SCAN, with Löwdin's projections of the states", "program": "our DFT code", "known_error": "In our tests on 61 crystals, our DFT code and VASP agreed within 0.05 eV on a centre and 1 point on a share nine times in ten, but another choice of orbitals often changes a share by 10 to 60% of itself, and typically moves a centre by 0.1 eV, or by 0.3 for an early metal's d and 0.7 for a metal's p."}, "notes": ["Our DFT code projects the states on free atoms' orbitals, made orthogonal by Löwdin's method, and our own script averages over energy, so counts and shares are approximate.", "A shell's centre is the mean energy of the middle 80% of its filled states, over all its element's atoms, and its marks are the means around their 10% and 90% points. Its count includes its share of the bonds, so a formally empty shell has one too.", "Energies are from the Fermi level, and states are counted down to −17 eV. A shell may have gaps between its marks, so its centre is a mean and needn't be a level. Weight in a distant band can pull a mark far out, and the centre too.", "Densities of states are of both spins, and are converged to about 5%, except beside narrow peaks and in dips. Those at the Fermi level are averaged over about 0.1 eV, so beside a steep edge they take in its tail.", "The rest of the states lies in shells that aren't named, such as most elements' outer s, or in no orbital, as between the atoms. Most metals' empty p shells aren't projected on, so their neighbours' counts and shares take in part of that weight.", "These states are calculated without spin–orbit coupling, which would split Ta 5d.", "The remaining notes are on the crystal's structure and ground state.", "Without a U, r²SCAN can turn an insulating sulfide or selenide with moments into a metal, as r²SCAN did GaV₄S₈ in our tests, though most such metals had no gap in HSE06 either.", "r²SCAN can give a metal moments that are too large, or that the real one lacks, and can choose the wrong order."], "caution": "The crystal's structure or ground state is in some doubt; see the notes after the results.", "structure": {"cell": {"a": 6.645, "c": 12.285}, "sites": [["Ta", "2b", 0, 0, 0.25], ["Ta", "6h", 0.4951, 0.9902, 0.25], ["V", "2a", 0, 0, 0], ["S", "4f", "1/3", "2/3", 0.1209], ["S", "12k", 0.1668, 0.3336, 0.6231]], "relaxed_in": "r²SCAN", "starting_structure": "a guess, made by putting other elements into another crystal's structure, and relaxing or resizing it with learned potentials"}, "values": {"filled_shells": {"Ta 5d": {"electrons_per_atom": 4.0, "centre_eV": null, "lower_mark_eV": null, "upper_mark_eV": -0.4}, "V 3d": {"electrons_per_atom": 3.7, "centre_eV": -2.13, "lower_mark_eV": -6.0, "upper_mark_eV": -0.7}, "S 3p": {"electrons_per_atom": 4.5, "centre_eV": -4.04, "lower_mark_eV": -6.2, "upper_mark_eV": -2.1}}, "states_at_the_fermi_level_per_eV_per_atom": 0.32, "mean_states_per_eV_per_atom_in_ranges_from_the_fermi_level": {"−1.5 to 0 eV": 0.46, "−0.3 to 0 eV": 0.38, "0 to 0.3 eV": 0.21, "0 to 1.5 eV": 0.15}, "shares_at_the_fermi_level_percent": {"Ta 5d": 65, "S 3p": 19, "V 3d": 10, "the rest": 6}, "states_at_the_fermi_level_per_eV_per_atom_of_its_element": {"Ta 5d": 0.68, "V 3d": 0.42, "S 3p": 0.1}}, "ground_state": {"method": "r²SCAN", "program": "our DFT code", "energy_above_hull_meV_per_atom": 0, "magnetic_order": "antiferromagnetic", "kind_of_order_is_decided_in_this_method": false}, "notes_on_the_results": {"notes": ["Part of Ta 5d lies far down, among the s bands, which pull its lower mark down to −9.8 eV, and can pull its centre too, which comes out at −3.32 eV, so neither is given as a value.", "Within 1.5 eV of the Fermi level the density of states, per eV and atom and averaged over about 0.1 eV, is highest (0.83) at −0.90 eV. It stays above half of that from −1.13 to −0.23 eV. Within 1.5 eV of the Fermi level it is lowest (0.053) at +1.05 eV.", "The remaining notes are on the crystal's structure and ground state.", "The magnetic order is undecided, since the lowest states are too close to rank with confidence."]}, "run_times": {"this_property": ["Our DFT code, r²SCAN single point with density of states (52 atoms, 108 k-points, 432-point k-mesh for the density of states, spin-polarised): 5.7 min on 16 vCPUs (AMD EPYC)."]}}